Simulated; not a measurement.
{"series": "Ta in conducting carbides, between the sites", "what_changes": "the host", "about": "These values are gathered from the members' own records, and the series may have further members that aren't given here. A pair of members is compared in the methods that have both. The methods disagree on it if two put it in opposite orders, each by more than any stated margin, and it's otherwise too close to tell if one is within that margin. Signs are counted likewise. A percentage is null where the mean size is within the margin. Agreement between methods doesn't show that they're right.", "quantities": [{"quantity": "the solution energy from the guest's element, in eV", "methods_and_checks": [{"for": ["TiC", "Ti₃SiC₂", "V₂AlC", "ZrC", "NbC", "Mo₂C", "hexagonal MoC", "HfC", "WC", "W₂C"], "about": "Calculated in the DFT code at 0 K, at r²SCAN's structures, which began from a learned potential's search. The other methods are single points. These solution energies haven't been checked against measurements."}, {"for": ["VC"], "about": "The other methods are single points. These solution energies haven't been checked against measurements."}], "members": [{"member": "TiC", "note": "In its lowest form the guest has taken a host atom's site, and pushed that atom out.", "r²SCAN": 7.45, "PBEsol": 7.72, "RPBE": 7.29, "optB86b-vdW": 7.57}, {"member": "Ti₃SiC₂", "note": "In its lowest form the guest has taken a host atom's site, and pushed that atom out.", "r²SCAN": 2.44, "PBEsol": 2.46, "RPBE": 2.41, "optB86b-vdW": 2.58}, {"member": "VC"}, {"member": "V₂AlC", "note": "In its lowest form the guest has taken a host atom's site, and pushed that atom out.", "r²SCAN": 4.15, "PBEsol": 4.25, "RPBE": 3.96, "optB86b-vdW": 4.02}, {"member": "ZrC", "r²SCAN": 8.14, "PBEsol": 8.65, "RPBE": 8.26, "optB86b-vdW": 8.54}, {"member": "NbC", "note": "In its lowest form the guest has taken a host atom's site, and pushed that atom out. Its own record lists a doubt.", "r²SCAN": 10.03, "PBEsol": 10.23, "RPBE": 9.79, "optB86b-vdW": 10.06}, {"member": "Mo₂C", "note": "In its lowest form the guest has taken a host atom's site, and pushed that atom out.", "r²SCAN": 4.95, "PBEsol": 5.06, "RPBE": 4.98, "optB86b-vdW": 4.86}, {"member": "hexagonal MoC", "note": "In its lowest form the guest has taken a host atom's site, and pushed that atom out.", "r²SCAN": 8.38, "PBEsol": 8.29, "RPBE": 8.13, "optB86b-vdW": 8.24}, {"member": "HfC", "r²SCAN": 9.61, "PBEsol": 9.97, "RPBE": 9.45, "optB86b-vdW": 9.81}, {"member": "WC", "note": "In its lowest form the guest has taken a host atom's site, and pushed that atom out.", "r²SCAN": 11.33, "PBEsol": 11.07, "RPBE": 10.93, "optB86b-vdW": 11.02}, {"member": "W₂C", "note": "In its lowest form the guest has taken a host atom's site, and pushed that atom out.", "r²SCAN": 5.27, "PBEsol": 5.37, "RPBE": 5.32, "optB86b-vdW": 5.14}]}, {"quantity": "the migration barrier as an interstitial, along the easiest direction, in eV", "methods_and_checks": [{"for": ["TiC", "Ti₃SiC₂", "V₂AlC", "ZrC", "NbC", "Mo₂C", "hexagonal MoC", "HfC", "WC", "W₂C"], "about": "Calculated in the DFT code at 0 K, at r²SCAN's structures, which began from a learned potential's search. The other methods are single points. Interstitials' barriers in compounds haven't been checked against measurements."}, {"for": ["VC"], "about": "The other methods are single points. Interstitials' barriers in compounds haven't been checked against measurements."}], "members": [{"member": "TiC", "note": "In its lowest form the guest has taken a host atom's site, and pushed that atom out. Its own record lists a doubt.", "r²SCAN": 3.55, "PBEsol": 3.45, "RPBE": 3.27, "optB86b-vdW": 3.39}, {"member": "Ti₃SiC₂", "note": "In its lowest form the guest has taken a host atom's site, and pushed that atom out.", "r²SCAN": 0.57, "PBEsol": 0.72, "RPBE": 0.63, "optB86b-vdW": 0.65}, {"member": "VC"}, {"member": "V₂AlC", "note": "In its lowest form the guest has taken a host atom's site, and pushed that atom out.", "r²SCAN": 1.86, "PBEsol": 1.66, "RPBE": 1.63, "optB86b-vdW": 1.63}, {"member": "ZrC", "r²SCAN": 1.91, "PBEsol": 1.59, "RPBE": 1.6, "optB86b-vdW": 1.61}, {"member": "NbC", "note": "In its lowest form the guest has taken a host atom's site, and pushed that atom out. Its own record lists a doubt.", "r²SCAN": 0.59, "PBEsol": 0.71, "RPBE": 0.64, "optB86b-vdW": 0.64}, {"member": "Mo₂C", "note": "In its lowest form the guest has taken a host atom's site, and pushed that atom out.", "r²SCAN": 1.91, "PBEsol": 1.84, "RPBE": 1.8, "optB86b-vdW": 1.79}, {"member": "hexagonal MoC", "note": "In its lowest form the guest has taken a host atom's site, and pushed that atom out. Its own record lists a doubt.", "r²SCAN": 4.0, "PBEsol": 4.34, "RPBE": 3.96, "optB86b-vdW": 4.07}, {"member": "HfC", "r²SCAN": 1.85, "PBEsol": 1.55, "RPBE": 1.61, "optB86b-vdW": 1.58}, {"member": "WC", "note": "In its lowest form the guest has taken a host atom's site, and pushed that atom out. Its own record lists a doubt.", "r²SCAN": 3.74, "PBEsol": 4.04, "RPBE": 3.67, "optB86b-vdW": 3.78}, {"member": "W₂C", "note": "In its lowest form the guest has taken a host atom's site, and pushed that atom out.", "r²SCAN": 1.86, "PBEsol": 1.88, "RPBE": 1.8, "optB86b-vdW": 1.8}]}]}